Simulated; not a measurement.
{"formula": "SrLaIn2", "space_group": "P2_1/m", "property": "Bader charges", "method": {"name": "r²SCAN, with Bader's analysis of the density", "program": "our DFT code", "known_error": "In our tests on over 100 crystals, our DFT code's and VASP's mean charges of an element differed by 0.01 e in the median, and by about 0.3 e at most, in perchlorates, where our DFT code's match a calculation with all the electrons."}, "notes": ["A Bader charge is not an oxidation state: in a salt it's usually smaller, and in an alloy it also counts how the atoms share the space.", "Our own script averages the atoms' charges, and gives any maximum of the density on a bond between two like atoms of a non-metal or metalloid to those atoms.", "Electrons between the atoms, as in an electride, count as an atom's unless the density has a maximum there."], "caution": "The crystal's structure or ground state is in some doubt; see the notes after the results.", "values": {"mean_charges_e": {"Sr": 1.34, "La": 1.33, "In": -1.33}, "mean_basin_volumes_Å3": {"Sr": 23.8, "La": 28.5, "In": 43.3}}, "structure": {"cell": {"a": 6.626, "b": 4.746, "c": 9.447, "beta": 110.75}, "sites": [["Sr", "2e", 0.2216, 0.25, 0.4326], ["La", "2e", 0.2187, 0.25, 0.9268], ["In", "2e", 0.6548, 0.25, 0.8046], ["In", "2e", 0.6404, 0.25, 0.2664]], "relaxed_in": "r²SCAN", "starting_structure": "a guess, made by putting other elements into another crystal's structure, and relaxing or resizing it with learned potentials"}, "ground_state": {"method": "r²SCAN", "program": "our DFT code", "energy_above_hull_meV_per_atom": 7, "magnetic_order": "none"}, "notes_on_the_results": {"notes": ["The remaining notes are on the crystal's structure and ground state.", "Learned potentials relaxed some other structures of this formula and put them higher, and DFT didn't calculate them, so one may still be lower."]}, "run_times": {"this_property": ["Our DFT code, r²SCAN single point with Bader charges (8 atoms, 324 k-points): 13 s on 16 vCPUs (AMD EPYC)."]}}